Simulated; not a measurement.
{"series": "Wet etching by HF with H₃O⁺, with 3 further water molecules: SiF₂ in a ring of NH and SiH₂", "what_changes": "the ring's size", "about": "These values are gathered from the members' own records, and the series may have further members that aren't given here. A pair of members is compared in the methods that have both. The methods disagree on it if two put it in opposite orders, each by more than any stated margin, and it's otherwise too close to tell if one is within that margin. Signs are counted likewise. A percentage is null where the mean size is within the margin. Agreement between methods doesn't show that they're right.", "quantities": [{"quantity": "the free-energy barrier at 25 °C, in kJ/mol, as the largest rise from the separate reactants, their complex or an intermediate", "methods_and_checks": ["Each cluster is a free molecule, whose name gives the bond that breaks after a dash, or as atoms 1 and 2 of its SMILES, and one step's rate isn't a film's etch rate. The functionals' values are def2-TZVPD single points by PySCF 2.15.1, in SMD water unless another continuum is named, on B3LYP-D4's structures, which a learned potential proposed, and with B3LYP-D4's vibrations. Any CCSD(T) is Psi4 1.11's DLPNO, with MP2's correction to the basis limit and ωB97M-V's solvation. The separate reactants are the cluster alone, and the etchant with its waters, each at 1 mol/L but for water, which is pure. Every method's barrier is along the path whose top is the lowest found by ωB97M-V, though it may start from a minimum beside that path, and every method's highest free energy is on that same path, which needn't be the lowest by the other methods. These calculations missed their check against measurements. ωB97M-V's barriers are 13 kJ/mol (17%) off on average for molecules in water, and order 49 of 53 clearly different pairs rightly, but its differences are about as far off as the measured ones are large. Against films' etch rates it's 27 kJ/mol (30%) off for Si, Ge and their compounds, and 44 (54%) too low for metals' oxides. It orders only 24 of 35 clear pairs of films rightly, and wrongly makes nitride faster than silica in dilute HF, and Ge slower than Si in H₂O₂.", "The etchant's parts start together, and the cost of bringing them together from a dilute bath is left out."], "members": [{"member": "SiF₂–NH in the ring SiF₂NH(SiH₂NH)", "note": "Associative. Its zero leaves out the coming together of HF and H₃O⁺ from a dilute bath, whose free energy is +21 kJ/mol by ωB97M-V at 1 mol/L, from three waters round each. Its record lists a doubt.", "ωB97M-V": 27.2, "PBE0-D3(BJ)": 28.9, "r²SCAN-D4": 29.5, "LC-ωPBE-D3(BJ)": 30.1, "CCSD(T)": 27.2, "ωB97M-V in C-PCM": 23.9}, {"member": "SiF₂–NH in the ring SiF₂NH(SiH₂NH)₂", "note": "Associative. Its zero leaves out the coming together of HF and H₃O⁺ from a dilute bath, whose free energy is +21 kJ/mol by ωB97M-V at 1 mol/L, from three waters round each.", "ωB97M-V": 24.3, "PBE0-D3(BJ)": 33.0, "r²SCAN-D4": 31.5, "LC-ωPBE-D3(BJ)": 27.0, "ωB97M-V in C-PCM": 21.2}, {"member": "SiF₂–NH in the ring SiF₂NH(SiH₂NH)₃", "note": "Associative. Its zero leaves out the coming together of HF and H₃O⁺ from a dilute bath, whose free energy is +21 kJ/mol by ωB97M-V at 1 mol/L, from three waters round each. Its record lists a doubt.", "ωB97M-V": 33.1, "PBE0-D3(BJ)": 35.7, "r²SCAN-D4": 32.2, "LC-ωPBE-D3(BJ)": 33.6, "ωB97M-V in C-PCM": 40.7}], "agreement": {"margin": 4.0, "all methods": {"on_each_member's_sign": {"agree": 3, "disagree": 0}, "on_each_pair's_order": {"agree": 0, "disagree": 0, "too_close_to_tell": 3}}, "PBE0-D3(BJ) against ωB97M-V": {"on_each_member's_sign": {"agree": 3, "disagree": 0}, "on_each_pair's_order": {"agree": 1, "disagree": 0, "too_close_to_tell": 2}, "mean_difference": 4.33, "mean_absolute_difference_as_percent_of_the_mean_size": 15.4, "mean_absolute_difference_in_changes_between_members_as_percent_of_their_mean_size": 79.5}, "r²SCAN-D4 against ωB97M-V": {"on_each_member's_sign": {"agree": 3, "disagree": 0}, "on_each_pair's_order": {"agree": 0, "disagree": 0, "too_close_to_tell": 3}, "mean_difference": 2.87, "mean_absolute_difference_as_percent_of_the_mean_size": 12.3, "mean_absolute_difference_in_changes_between_members_as_percent_of_their_mean_size": 92.0}, "LC-ωPBE-D3(BJ) against ωB97M-V": {"on_each_member's_sign": {"agree": 3, "disagree": 0}, "on_each_pair's_order": {"agree": 1, "disagree": 0, "too_close_to_tell": 2}, "mean_difference": 2.03, "mean_absolute_difference_as_percent_of_the_mean_size": 7.2, "mean_absolute_difference_in_changes_between_members_as_percent_of_their_mean_size": 27.3}, "ωB97M-V in C-PCM against ωB97M-V": {"on_each_member's_sign": {"agree": 3, "disagree": 0}, "on_each_pair's_order": {"agree": 2, "disagree": 0, "too_close_to_tell": 1}, "mean_difference": 0.4, "mean_absolute_difference_as_percent_of_the_mean_size": 16.5, "mean_absolute_difference_in_changes_between_members_as_percent_of_their_mean_size": 123.9}}}, {"quantity": "the path's highest free energy above the separate reactants at 25 °C, in kJ/mol", "methods_and_checks": ["Each cluster is a free molecule, whose name gives the bond that breaks after a dash, or as atoms 1 and 2 of its SMILES, and one step's rate isn't a film's etch rate. The functionals' values are def2-TZVPD single points by PySCF 2.15.1, in SMD water unless another continuum is named, on B3LYP-D4's structures, which a learned potential proposed, and with B3LYP-D4's vibrations. Any CCSD(T) is Psi4 1.11's DLPNO, with MP2's correction to the basis limit and ωB97M-V's solvation. The separate reactants are the cluster alone, and the etchant with its waters, each at 1 mol/L but for water, which is pure. Every method's barrier is along the path whose top is the lowest found by ωB97M-V, though it may start from a minimum beside that path, and every method's highest free energy is on that same path, which needn't be the lowest by the other methods. These calculations missed their check against measurements. ωB97M-V's barriers are 13 kJ/mol (17%) off on average for molecules in water, and order 49 of 53 clearly different pairs rightly, but its differences are about as far off as the measured ones are large. Against films' etch rates it's 27 kJ/mol (30%) off for Si, Ge and their compounds, and 44 (54%) too low for metals' oxides. It orders only 24 of 35 clear pairs of films rightly, and wrongly makes nitride faster than silica in dilute HF, and Ge slower than Si in H₂O₂.", "The etchant's parts start together, and the cost of bringing them together from a dilute bath is left out."], "members": [{"member": "SiF₂–NH in the ring SiF₂NH(SiH₂NH)", "ωB97M-V": 27.2, "PBE0-D3(BJ)": 28.9, "r²SCAN-D4": 29.5, "LC-ωPBE-D3(BJ)": 30.1, "CCSD(T)": 27.2, "ωB97M-V in C-PCM": 23.9}, {"member": "SiF₂–NH in the ring SiF₂NH(SiH₂NH)₂", "ωB97M-V": 24.3, "PBE0-D3(BJ)": 33.0, "r²SCAN-D4": 31.5, "LC-ωPBE-D3(BJ)": 27.0, "ωB97M-V in C-PCM": 21.2}, {"member": "SiF₂–NH in the ring SiF₂NH(SiH₂NH)₃", "ωB97M-V": 33.1, "PBE0-D3(BJ)": 35.7, "r²SCAN-D4": 32.2, "LC-ωPBE-D3(BJ)": 33.6, "ωB97M-V in C-PCM": 40.7}], "agreement": {"margin": 4.0, "all methods": {"on_each_member's_sign": {"agree": 3, "disagree": 0}, "on_each_pair's_order": {"agree": 0, "disagree": 0, "too_close_to_tell": 3}}, "PBE0-D3(BJ) against ωB97M-V": {"on_each_member's_sign": {"agree": 3, "disagree": 0}, "on_each_pair's_order": {"agree": 1, "disagree": 0, "too_close_to_tell": 2}, "mean_difference": 4.33, "mean_absolute_difference_as_percent_of_the_mean_size": 15.4, "mean_absolute_difference_in_changes_between_members_as_percent_of_their_mean_size": 79.5}, "r²SCAN-D4 against ωB97M-V": {"on_each_member's_sign": {"agree": 3, "disagree": 0}, "on_each_pair's_order": {"agree": 0, "disagree": 0, "too_close_to_tell": 3}, "mean_difference": 2.87, "mean_absolute_difference_as_percent_of_the_mean_size": 12.3, "mean_absolute_difference_in_changes_between_members_as_percent_of_their_mean_size": 92.0}, "LC-ωPBE-D3(BJ) against ωB97M-V": {"on_each_member's_sign": {"agree": 3, "disagree": 0}, "on_each_pair's_order": {"agree": 1, "disagree": 0, "too_close_to_tell": 2}, "mean_difference": 2.03, "mean_absolute_difference_as_percent_of_the_mean_size": 7.2, "mean_absolute_difference_in_changes_between_members_as_percent_of_their_mean_size": 27.3}, "ωB97M-V in C-PCM against ωB97M-V": {"on_each_member's_sign": {"agree": 3, "disagree": 0}, "on_each_pair's_order": {"agree": 2, "disagree": 0, "too_close_to_tell": 1}, "mean_difference": 0.4, "mean_absolute_difference_as_percent_of_the_mean_size": 16.5, "mean_absolute_difference_in_changes_between_members_as_percent_of_their_mean_size": 123.9}}}]}